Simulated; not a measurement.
{"title": "Diffusion of Ru through V₂N, as an interstitial", "series": ["Guests in V₂N, between the sites", "Ru in conducting nitrides, between the sites"], "method": "Plane-wave PAW DFT in our DFT code, in a neutral periodic cell of the ideal crystal, of fixed size, at 0 K, with no zero-point energy or spin–orbit coupling. The learned potential PET-MAD-S 1.6 proposed starting structures, and gives none of the values. r²SCAN relaxed them with quicker settings: a 2×2×2 k-mesh, a smearing of 0.2 eV, coarser grids, larger cores for a host's late metals, and plane waves that fade out around 390 eV. r²SCAN's energies are single points at those structures, on a 6×6×6 mesh (interpolated from a coarser one) with that cutoff at 510 eV and a search for lower electronic and magnetic states, and are extrapolated from a smearing of 0.1 eV to none. PBEsol, RPBE and optB86b-vdW gave single points on the coarse mesh, with spin only where r²SCAN has moments and with those structures stretched to each one's own lattice, and take r²SCAN's correction for the mesh. HSE06 did likewise at r²SCAN's lattice, for r²SCAN's lowest form and highest saddle alone, though a hybrid on so coarse a mesh is unreliable in a conductor.", "search": "The potential found 28 forms and tried 106 paths between them. r²SCAN then made 27 relaxations, screened the saddles that could matter by single points, and made 22 climbing-image elastic bands, from bent starts. No saddle's vibrations were calculated. The search lets the guest push out a host atom that stays near, but adds no other defect to the ideal crystal. This is diffusion through the perfect lattice, while in a real film grain boundaries are often much faster.", "definitions": "The migration barrier is the highest saddle of the lowest path found on which the guest can travel without end, over the defect's lowest form. The highest saddle over the guest's own element is the solution energy plus the barrier. The guest comes from hexagonal close-packed Ru. A relaxation volume is by how much the defect would swell the crystal at a fixed shape (which the bulk modulus also assumes), and directions are on the conventional cell's three axes.", "known_errors": "Interstitials' barriers in compounds haven't been checked against measurements. In tests, a final mesh 1.6 times as dense moved 9 barriers by 0.01 eV on average (0.4% of their size, and 0.03 eV at most), and 21 vacancies' formation energies by 0.03 eV on average (1.4% of their size, and 0.13 eV at most). Cells of twice the size moved 14 barriers by 0.09 eV on average (3.0% of their size, and 0.39 eV at most), and 12 vacancies' formation energies by 0.07 eV on average (2.3% of their size, and 0.29 eV at most). VASP in our DFT code's place moved 7 barriers by 0.01 eV on average (0.3% of their size, and 0.02 eV at most), and 4 vacancies' formation energies by 0.01 eV on average (0.3% of their size, and 0.02 eV at most). The search can miss a lower path or form. Of 53 routes that a test searched again, twice as hard and with other potentials, 4 ended with a saddle or a resting form over 0.1 eV lower, and 2 with one that much higher, by up to 23% of the barrier. ", "host": {"name": "V₂N", "structure": "ε-Fe₂N type, a hexagonal metal with half its octahedral holes filled", "space_group": "P-31m (162)", "r²SCAN lattice constants, Å": [4.876, 4.876, 4.515], "r²SCAN bulk modulus, GPa": 287, "supercell": "108 sites, at least 10.75 Å from their images", "formation energy, eV per atom": {"r²SCAN": -1.1, "PBEsol": -1.12, "RPBE": -0.85, "optB86b-vdW": -1.1}, "r²SCAN mean Bader charges, e": {"V": 0.89, "N": -1.79}, "r²SCAN chemical potentials, in eV from the pure elements'": {"V-rich": {"V": 0.0, "N": -3.29}, "N-rich": {"V": -1.64, "N": 0.0}}}, "values": {"migration barrier, eV": {"r²SCAN": 2.03, "PBEsol": 1.92, "RPBE": 2.0, "optB86b-vdW": 1.89, "HSE06": 2.12}, "solution energy, eV": {"r²SCAN": 4.83, "PBEsol": 4.96, "RPBE": 4.6, "optB86b-vdW": 4.71}, "highest saddle over the guest's own element, eV": {"r²SCAN": 6.86, "PBEsol": 6.88, "RPBE": 6.59, "optB86b-vdW": 6.6}, "directions": "That barrier is for travel within the (0 0 1) plane or any equivalent.", "migration barrier in all three dimensions, eV": {"r²SCAN": 2.66, "PBEsol": 2.78, "RPBE": 2.59, "optB86b-vdW": 2.67}, "agreement": "r²SCAN, PBEsol, RPBE and optB86b-vdW put the migration barrier from 1.89 to 2.03 eV, a spread of 7% of r²SCAN's value."}, "rates": {"about": "Each is log₁₀ of a rate in s⁻¹, as ν exp(−E/kT) with that functional's energy. ν is 3.3 THz, the frequency in a sine-shaped well of the limiting hop's r²SCAN height, length and mass. That leaves out the entropy and the number of equivalent hops, which can add two or more decades, and an error of 0.1 eV is 0.75 decades at 400 °C.", "one interstitial's passages over the highest saddle": {"100 °C": {"r²SCAN": -15.0, "PBEsol": -13.4, "RPBE": -14.4, "optB86b-vdW": -13.0}, "400 °C": {"r²SCAN": -2.7, "PBEsol": -1.9, "RPBE": -2.4, "optB86b-vdW": -1.6}, "800 °C": {"r²SCAN": 3.0, "PBEsol": 3.5, "RPBE": 3.1, "optB86b-vdW": 3.7}}}, "the lowest form, in r²SCAN": {"form": "The guest lies off the sites, 1.16 Å from the nearest. Empty or shared site: N (1.2 Å from the guest). An atom of N (3.3 Å from the guest) lies off the sites, 1.95 Å from an atom of V.", "guest's nearest atoms' distances, Å": {"V": [2.13, 2.16, 2.17, 2.7, 2.71, 2.73]}, "guest's Bader charge, e": -1.47, "guest's Bader volume, Å³": 18.3, "guest's moment, μB": 0.0, "relaxation volume, Å³": 18.4, "atoms around the guest (x y z from it, Å)": "V -1.19 -1.76 0.10; V 2.14 0.26 -0.12; V -0.99 1.93 0.09; V 0.81 -1.31 -2.21; V 0.79 -1.34 2.22; V -1.63 0.07 -2.19; V 0.78 1.50 -2.20; V -1.67 0.08 2.21; V 0.80 1.52 2.20; N 2.49 -1.36 -1.13; N -0.01 -2.84 1.19; N -2.57 -1.37 -1.15; V 1.58 -2.75 -0.01; N -2.53 1.52 1.18; N 2.50 1.58 1.21; N 0.01 3.00 -1.14; N -0.02 0.09 3.26; V -3.29 0.12 -0.01; N -0.02 0.09 -3.36; V 1.66 2.95 -0.01"}, "the highest saddle, in r²SCAN": {"on a hop in which": "the guest moves 1.41 Å", "guest's nearest atoms' distances, Å": {"V": [2.09, 2.17, 2.23, 2.52, 2.57, 2.69], "N": [2.27, 2.34]}, "guest's Bader charge, e": -0.74, "guest's Bader volume, Å³": 15.3, "guest's moment, μB": 0.0, "relaxation volume, Å³": 16.5, "atoms around the guest (x y z from it, Å)": "V -1.22 -1.19 -1.21; V 0.04 1.04 1.90; V 1.85 0.90 -0.87; N 0.79 -0.68 -2.01; N 0.78 2.17 0.34; V -0.89 2.22 -0.78; V -0.10 -2.08 1.50; V 1.53 -2.05 -0.84; N -1.70 0.72 -1.99; V 2.32 -0.66 1.45; N -1.75 -2.19 0.37; N 0.76 -0.68 2.70; V -2.47 -0.66 1.43; V -0.08 0.70 -3.10; N -1.71 0.74 2.66; V -3.27 0.71 -0.81"}, "path": {"about": "Energies here are r²SCAN's with the quicker settings, over form A, which is the lowest with the final ones. These hops can be repeated without end, and each round advances the guest by 2.44 Å along [1 0 0] on average.", "forms": {"A": {"energy, eV": 0.0, "form": "The guest lies off the sites, 1.16 Å from the nearest. Empty or shared site: N (1.2 Å from the guest). An atom of N (3.3 Å from the guest) lies off the sites, 1.95 Å from an atom of V."}, "B": {"energy, eV": 1.51, "form": "The guest lies off the sites, 1.25 Å from the nearest. Empty or shared site: V (1.3 Å from the guest). An atom of V (2.1 Å from the guest) lies off the sites, 1.9 Å from an atom of N."}, "C": {"energy, eV": 1.87, "form": "The guest lies off the sites, 1.11 Å from the nearest. Empty or shared site: V (1.1 Å from the guest). An atom of V (2.1 Å from the guest) lies off the sites, 1.98 Å from an atom of N."}}, "hops": [{"from": "B", "to": "C", "in which": "the guest moves 1.41 Å", "top, eV": 1.97}, {"from": "C", "to": "B", "in which": "the guest moves 1.41 Å", "top, eV": 1.97}, {"from": "B", "to": "B", "in which": "the guest moves 1.19 Å", "top, eV": 1.94}]}, "run_times": ["r²SCAN relaxation of the perfect supercell, in our DFT code (108 atoms): 55 s on 16 vCPUs (AMD EPYC).", "r²SCAN single points at the full cutoff, on the fine mesh with a search for lower electronic states, and on the coarse mesh, in our DFT code, 7 runs (108 to 109 atoms): 657 to 1,337 s each on 16 vCPUs (AMD EPYC, Intel Xeon).", "single points in PBEsol, RPBE, optB86b-vdW, in our DFT code, 2 runs (108 to 109 atoms): 103 to 1,120 s each on 8 vCPUs (AMD EPYC, Intel Xeon).", "relaxations of a reference crystal or molecule in each functional, in our DFT code, 8 runs (1 to 9 atoms): 8 to 49 s each on 8 vCPUs (AMD EPYC).", "a search for forms and paths with the learned potential PET-MAD-S 1.6, which only proposes structures (109 atoms): 2,059 s on 8 vCPUs (AMD EPYC).", "a stretch of the search for the lowest path, which is many r²SCAN relaxations and elastic bands, in our DFT code, 6 runs (109 atoms): 1,725 to 3,005 s each on 16 vCPUs (AMD EPYC, Intel Xeon).", "single points in HSE06, in our DFT code (109 atoms): 46 s on one H200."]}